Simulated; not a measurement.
{"formula": "Pt2Si3", "space_group": "Pnma", "property": "electric field gradients and quadrupole couplings", "method": {"name": "r²SCAN", "program": "dft", "known_error": "These runs use's own PAW data, which differ from the ground state's."}, "notes": ["The gradients are for atoms at rest. Vzz is the tensor's principal value of largest size. A site's number counts its element's sites in the structure's order.", "Spin–orbit coupling is left out, which can move the gradients at and beside Pt. In our tests it moved some heavy elements' by next to nothing, and Bi's in Bi₂Se₃ by over half."], "caution": "Some of these results are doubtful; see the notes after them.", "values": {"sites": {"Pt1": {"Vzz_1e21_V_per_m2": 17.1, "asymmetry": 0.08, "Vzz_axis": "along b"}, "Pt2": {"Vzz_1e21_V_per_m2": 29.3, "asymmetry": 0.44, "Vzz_axis": "along b"}, "Si1": {"Vzz_1e21_V_per_m2": -3.56, "asymmetry": 0.25}, "Si2": {"Vzz_1e21_V_per_m2": 3.48, "asymmetry": 0.44}, "Si3": {"Vzz_1e21_V_per_m2": 5.18, "asymmetry": 0.94}}}, "structure": {"cell": {"a": 15.877, "b": 3.329, "c": 6.065}, "sites": [["Pt", "4c", 0.0082, 0.25, 0.1981], ["Pt", "4c", 0.3299, 0.25, 0.2079], ["Si", "4c", 0.0686, 0.25, 0.5609], ["Si", "4c", 0.2704, 0.25, 0.8365], ["Si", "4c", 0.3857, 0.25, 0.5894]], "relaxed_in": "r²SCAN", "starting_structure": "a guess, made by putting other elements into another crystal's structure, and relaxing or resizing it with learned potentials"}, "ground_state": {"method": "r²SCAN", "program": "dft", "energy_above_hull_meV_per_atom": 14, "magnetic_order": "none"}, "notes_on_the_results": {"notes": ["By Löwdin's projections in the DFT code, Pt1's d orbitals hold 8.91 electrons, and dxy + dx²−y² − (dxz + dyz)/2 − dz² is −0.07, with z along the axis of Vzz; Pt2's d orbitals hold 8.92 electrons, and dxy + dx²−y² − (dxz + dyz)/2 − dz² is −0.04, with z along the axis of Vzz. These counts move charge from anions to cations, so they compare only between sites with like neighbours, and to about 0.03 electron. A positive imbalance makes Vzz more positive, but uneven p orbitals, which aren't counted, often outweigh it.", "The gradient at Pt1 and Pt2 is what is left of large parts that cancel.", "At Si1, Si2 and Si3, a coarser mesh of k-points may change the gradient by up to a quarter, or by 0.04 × 10²¹ V/m² where it is small.", "We haven't compared a gradient at Pt1 and Pt2 with measurement, so the known error doesn't cover it.", "Where the asymmetry is near 1, Vzz's sign and axis say little."]}, "run_times": {"this_property": ["r²SCAN single point with electric field gradients (20 atoms, 576 k-points): 5.7 min on 4 vCPUs (Intel Xeon).", "r²SCAN single point with electric field gradients on a coarser k-mesh as a check (20 atoms, 264 k-points): 34 s on 4 vCPUs (Intel Xeon).", "r²SCAN single point (20 atoms, 264 k-points): 20 s on 16 vCPUs (AMD EPYC).", "Together these used 30 vCPU-minutes."]}}